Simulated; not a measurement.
{"series": "Thermal ALD on Ru(0001) with Zn(C2H5)2", "what_changes": "the metal's precursor", "about": "These values are gathered from the members' own records, and the series may have further members that aren't given here. A pair of members is compared in the methods that have both. The methods disagree on it if two put it in opposite orders, each by more than any stated margin, and it's otherwise too close to tell if one is within that margin. Signs are counted likewise. A percentage is null where the mean size is within the margin. Agreement between methods doesn't show that they're right.", "quantities": [{"quantity": "the lowest temperature at which the film grows, limited or not, in K", "methods_and_checks": ["Our own mean-field simulations of thermal ALD on one face of the film, every 25 °C from 50 to 650 °C, with rate constants from plane-wave DFT: rev-vdW-DF2's structures and vibrations, and each functional's single points. Doses are 10 Pa of the precursor for 2 s and 100 Pa of each co-reactant for 10 s. optB88-vdW is close kin to rev-vdW-DF2, and RPBE has no dispersion, which can give a molecule a false barrier to landing. The model has only the film's own surface and buries free carbon only where a quantity says so, so it can miss the decomposition that ends a real window. It assumes that by-products never return, so that an uphill cycle can run, that a dose of Si or B limits itself, and that just one layer of a compound film can react in a cycle, and mixes freely. It also assumes that H and a co-reactant's own species don't crowd the precursor's, though in DFT's layers they do. Many windows rest on that, so a note gives rev-vdW-DF2's value with shared crowding where it differs. Each cycle has its own list of steps, whose choice can change a carbon-bearing precursor's growth hundreds of times, and decide whether there is any. A full layer can jam, since a step's products need their whole size in it, which can give a false lack of growth. Growth can be very sensitive to those sizes: making one residue 7% smaller cut one cycle's a hundredfold, and giving fragments that differ only in H their own sizes, in place of one, moved some onsets by over 200 K, in several functionals alike. Growth counts as the film's where it's near its composition, the precursor doesn't go on depositing with its residues, and no one foreign solid stays favoured, with over one atom a nm² of its foreign elements on the face, through all the doses (in unlimited growth, the precursor's) of the last cycle, or of most of the last ones where they swing. One usually is after some dose, so a real film may be impure. Growth doesn't count as self-limited where a longer dose of the precursor, or of a co-reactant with Al or Zn, was found to raise the deposit steeply, to several layers. All four functionals put every checked deposition from a halide, a carbonyl or RuO4 too far uphill, by about half of its enthalpy's mean size, so a lack of growth, or etching, may be false even where they agree. This model missed our pass mark against published processes (70% of each outcome right, and temperatures within 50 K, better than guessing their median and 75% in order). So did an earlier version, whose cases guided its changes. It ran at its own doses, on flat faces, and is fitted to no case, but wasn't built blind to any. Growth counted, self-limited or not, at any temperature that the paper tried, unless one foreign solid stayed favoured. The figures are rev-vdW-DF2's. Its new cases are too few for a pass. Of 6 processes that grew the metal, it grew it in 3, but all of those are just old cases with one more dose. In 6 that grew an oxide or a nitride, it grew no metal, but nothing else either. For 7 precursors, its temperatures of decomposition were a mean 219 K from the published ones (42% of the absolute temperature; +162 K with its sign), or 120 K (23%; +40 K) if their carbon can become graphite, against 85 K for guessing their median. Many of the published ones are only upper bounds, and one is disputed. On the old cases, which are no test of the changes, it grew the metal in 19 of the 24 that did (RPBE in 4, and rev-vdW-DF2 in 2 if every adsorbate crowds every other), and wrongly in 3 of the 11 that didn't. It was off by 78 K (16%; +58 K) in 18 lowest reported temperatures of growth, against 47 K for guessing, and by 267 K (50%; +255 K) in 8 of decomposition, or 126 K (24%; +37 K) with graphite, against 86 K. Temperatures outside 50 to 650 °C count as those ends, and without graphite 9 of the 15 precursors didn't decompose below 650 °C. Most of the processes that grew the metal burn the ligands of Ru, Rh or Ir, and none confirms the model's growth from a chloride, or of a silicide or an aluminide. The model also missed our pass mark on published processes for Co, Cu, Ni, Pt, W and four nitrides, with no silicide or aluminide among them. They were listed beforehand, but the model was then changed after runs on closely related cycles, and a few weren't calculated. In rev-vdW-DF2 it grew the metal in 13 of 15 that did (7 if every adsorbate crowds every other, and 4 in RPBE), though two of those were only a Cu precursor's own decomposition. The count stayed at 13 until more of nitrogen's steps were added, which made it 14, but that came after these results had been seen, so the gain is no test. It grew the metal in just 2 of 12 more that had been set aside as poorer tests. It grew a conducting nitride in 2 of 10 that did, and only from 450 °C. Of 28 that gave an oxide, another nitride or nothing, it wrongly grew the conductor in 11 (4 with that crowding), and nothing in 14. With O₂ or O₃ as the only co-reactant, all 12 processes of Co, Cu, Ni and W really gave oxides, but it gave the metal in 7. It was off by a mean 122 K (23% of the absolute temperature; +89 K with its sign) in 11 lowest reported temperatures of growth, most of all on the nitrides, against 79 K for guessing their median. In 11 temperatures of decomposition, many only bounds and none on Cu or Ni, it was off by 264 K (51%; +264 K), or 135 K (26%; +84 K) with graphite, against 66 K. Those figures count as 650 °C the 2 that didn't grow below that, and the 7 that didn't decompose (1 with graphite)."], "members": [{"member": "Ru(Me-amd)2(CO)2", "note": "None up to 923 K in rev-vdW-DF2, r²SCAN+rVV10, optB88-vdW and RPBE. As the precursor lands, a ligand already lets go of much of its hold on the metal, so its binding includes that, and its first barriers aren't those of the whole molecule. Whether a search finds such a form is partly chance, and can make similar precursors' binding differ by over 2 eV. The precursor's carbon has no sink in the model's main runs, so any that stays shuts the face, and limits the growth by assumption. A lack of deposition by the precursor alone, or a window's upper end, is therefore no sign that it's stable. In the other limit, if its carbon can also become graphite with no barrier, which may be too easy, the precursor alone first goes on depositing at 175 °C in rev-vdW-DF2. Only bare C atoms and chains become graphite, so any other fragments can jam the face, and delay that by over 100 K. In r²SCAN+rVV10 the equations couldn't be integrated at some temperatures up to 400 °C, which count as giving no growth. Zn leaves as fast as its vapour pressure in the model allows at 50 °C in rev-vdW-DF2; 200 to 275 and 325 to 650 °C in r²SCAN+rVV10; 50 °C in optB88-vdW. That rate is an upper bound, and the pressure can be several powers of ten off, so any etching, onset or end of growth there is unsure."}, {"member": "Ru(acac)2(CO)2", "note": "None up to 923 K in rev-vdW-DF2, r²SCAN+rVV10, optB88-vdW and RPBE. The precursor's carbon has no sink in the model's main runs, so any that stays shuts the face, and limits the growth by assumption. A lack of deposition by the precursor alone, or a window's upper end, is therefore no sign that it's stable. In the other limit, if its carbon can also become graphite with no barrier, which may be too easy, the precursor alone first goes on depositing at 175 °C in rev-vdW-DF2. Only bare C atoms and chains become graphite, so any other fragments can jam the face, and delay that by over 100 K. In r²SCAN+rVV10 the equations couldn't be integrated at some temperatures up to 400 °C, which count as giving no growth. Zn leaves as fast as its vapour pressure in the model allows at 50 °C in rev-vdW-DF2; 200 to 275 and 325 to 650 °C in r²SCAN+rVV10; 50 °C in optB88-vdW. That rate is an upper bound, and the pressure can be several powers of ten off, so any etching, onset or end of growth there is unsure."}, {"member": "Ru(acac)3", "note": "None up to 923 K in rev-vdW-DF2, r²SCAN+rVV10, optB88-vdW and RPBE. The precursor's carbon has no sink in the model's main runs, so any that stays shuts the face, and limits the growth by assumption. A lack of deposition by the precursor alone, or a window's upper end, is therefore no sign that it's stable. In the other limit, if its carbon can also become graphite with no barrier, which may be too easy, the precursor alone first goes on depositing at 175 °C in rev-vdW-DF2. Only bare C atoms and chains become graphite, so any other fragments can jam the face, and delay that by over 100 K. In r²SCAN+rVV10 the equations couldn't be integrated at some temperatures up to 400 °C, which count as giving no growth. Zn leaves as fast as its vapour pressure in the model allows at 50 to 100 °C in rev-vdW-DF2; 200 to 275 and 325 to 650 °C in r²SCAN+rVV10. That rate is an upper bound, and the pressure can be several powers of ten off, so any etching, onset or end of growth there is unsure."}, {"member": "Ru(hfac)2(CO)2", "note": "None up to 923 K in rev-vdW-DF2, r²SCAN+rVV10, optB88-vdW and RPBE. The precursor's carbon has no sink in the model's main runs, so any that stays shuts the face, and limits the growth by assumption. A lack of deposition by the precursor alone, or a window's upper end, is therefore no sign that it's stable. In the other limit, if its carbon can also become graphite with no barrier, which may be too easy, the precursor alone still stops up to 650 °C in rev-vdW-DF2. Other residues, or fragments that don't reach bare C, can still shut the face, so that is no sign of stability either. In r²SCAN+rVV10 the equations couldn't be integrated at some temperatures up to 400 °C, which count as giving no growth. Zn leaves as fast as its vapour pressure in the model allows at 50 and 100 °C in rev-vdW-DF2; 200 to 275 and 325 to 650 °C in r²SCAN+rVV10; 50 to 75 °C in optB88-vdW. That rate is an upper bound, and the pressure can be several powers of ten off, so any etching, onset or end of growth there is unsure."}, {"member": "RuCl4", "note": "None up to 923 K in rev-vdW-DF2, r²SCAN+rVV10 and RPBE. Perhaps lower in optB88-vdW. With shared crowding, 498 K. How much of it would form wasn't calculated. In r²SCAN+rVV10 the equations couldn't be integrated at some temperatures up to 400 °C, which count as giving no growth. RuCl3 (which is assumed to be as volatile as RuI3) or Zn or ZnCl2 leaves as fast as its vapour pressure in the model allows at 100 and 400 to 600 °C in rev-vdW-DF2; 125, 200 to 275 and 325 to 650 °C in r²SCAN+rVV10; 75 to 175 and 425 to 650 °C in optB88-vdW. That rate is an upper bound, and the pressure can be several powers of ten off, so any etching, onset or end of growth there is unsure. Each functional takes free RuCl4 at its own lowest spin, with 0 unpaired electrons in rev-vdW-DF2, but 4 in r²SCAN+rVV10. On the face they all began from rev-vdW-DF2's spin, so one that favours another may bind it too weakly, by up to several tenths of an eV. At 125 °C in r²SCAN+rVV10, where no growth is given, Ru starts to deposit within 200 more cycles, though perhaps not as the pure film. A functional was run so long at one temperature at most, so growth may start late at others too.", "optB88-vdW": 323.0}, {"member": "RuF5", "note": "None up to 923 K in rev-vdW-DF2, r²SCAN+rVV10, optB88-vdW and RPBE. How much of it would form wasn't calculated. In r²SCAN+rVV10 the equations couldn't be integrated at some temperatures up to 400 °C, which count as giving no growth. RuF4 (which is assumed to be as volatile as RhF4) or Zn or ZnF2 leaves as fast as its vapour pressure in the model allows at 75 to 125 and 275 to 350 °C in rev-vdW-DF2; 175 to 200 and 425 to 650 °C in r²SCAN+rVV10; 75 to 100, 150 to 200 and 300 to 350 °C in optB88-vdW. That rate is an upper bound, and the pressure can be several powers of ten off, so any etching, onset or end of growth there is unsure. Growth counts as self-limited at 100 to 175 °C in optB88-vdW, but may not be saturated, since at up to 100 K less the deposit rises steeply with a longer dose. At 275 °C in rev-vdW-DF2; 275 to 325 °C in optB88-vdW the cycles don't settle, but swing, and their mean is given. Such swings need the model's uniform layer, and may not be real."}, {"member": "RuOF4", "note": "None up to 923 K in RPBE. With shared crowding, 873 K. The cycles already deposit from 598 K in optB88-vdW (solid C), and only the favouring of that solid keeps this from counting. How much of it would form wasn't calculated. At 375 °C rev-vdW-DF2 favours solid RuO2 after RuOF4, by 0.34 eV an atom; and C after Zn(C2H5)2, by 1.06 eV an atom. The model keeps such atoms on top, for another dose to remove, so a real film may be less pure, or that solid. In r²SCAN+rVV10 the equations couldn't be integrated at some temperatures up to 400 °C, which count as giving no growth. RuF4 (which is assumed to be as volatile as RhF4) or RuOF3 (which is assumed to be as volatile as MoOF3) or Zn or ZnF2 leaves as fast as its vapour pressure in the model allows at 100 to 125 and 275 to 350 °C in rev-vdW-DF2; 175 to 200 and 325 to 650 °C in r²SCAN+rVV10; 150 to 175 and 325 to 350 °C in optB88-vdW. That rate is an upper bound, and the pressure can be several powers of ten off, so any etching, onset or end of growth there is unsure. At 375 °C in RPBE the cycles don't settle, but swing, and their mean is given. Such swings need the model's uniform layer, and may not be real. Up to 400 °C the film is etched as RuF4 (which is assumed to be as volatile as RhF4) in only some functionals (375 °C in RPBE), so that may be their error. Up to 400 °C the film is etched as RuOF3 (which is assumed to be as volatile as MoOF3) in only some functionals (400 °C in RPBE), so that may be their error.", "rev-vdW-DF2": 623.0, "r²SCAN+rVV10": 923.0, "optB88-vdW": 723.0}, {"member": "[RuCl2(CO)3]2", "note": "None up to 923 K in rev-vdW-DF2, r²SCAN+rVV10, optB88-vdW and RPBE. With shared crowding, 573 K. How much of it would form wasn't calculated. The precursor's carbon has no sink in the model's main runs, so any that stays shuts the face, and limits the growth by assumption. A lack of deposition by the precursor alone, or a window's upper end, is therefore no sign that it's stable. In the other limit, if its carbon can also become graphite with no barrier, which may be too easy, the precursor alone first goes on depositing at 300 °C in rev-vdW-DF2. Only bare C atoms and chains become graphite, so any other fragments can jam the face, and delay that by over 100 K. In r²SCAN+rVV10 the equations couldn't be integrated at some temperatures up to 400 °C, which count as giving no growth. RuCl3 (which is assumed to be as volatile as RuI3) or Zn or ZnCl2 leaves as fast as its vapour pressure in the model allows at 50 and 425 to 475 °C in rev-vdW-DF2; 200 to 275 and 325 to 650 °C in r²SCAN+rVV10; 50 to 75, 150 to 175 and 425 to 525 °C in optB88-vdW. That rate is an upper bound, and the pressure can be several powers of ten off, so any etching, onset or end of growth there is unsure. "}]}, {"quantity": "the lowest temperature at which the precursor by itself goes on depositing its metal, or a carbide, nitride, oxide or phosphide of it, in K", "methods_and_checks": ["Our own mean-field simulations of thermal ALD on one face of the film, every 25 °C from 50 to 650 °C, with rate constants from plane-wave DFT: rev-vdW-DF2's structures and vibrations, and each functional's single points. Doses are 10 Pa of the precursor for 2 s and 100 Pa of each co-reactant for 10 s. optB88-vdW is close kin to rev-vdW-DF2, and RPBE has no dispersion, which can give a molecule a false barrier to landing. The model has only the film's own surface and buries free carbon only where a quantity says so, so it can miss the decomposition that ends a real window. It assumes that by-products never return, so that an uphill cycle can run, that a dose of Si or B limits itself, and that just one layer of a compound film can react in a cycle, and mixes freely. It also assumes that H and a co-reactant's own species don't crowd the precursor's, though in DFT's layers they do. Many windows rest on that, so a note gives rev-vdW-DF2's value with shared crowding where it differs. Each cycle has its own list of steps, whose choice can change a carbon-bearing precursor's growth hundreds of times, and decide whether there is any. A full layer can jam, since a step's products need their whole size in it, which can give a false lack of growth. Growth can be very sensitive to those sizes: making one residue 7% smaller cut one cycle's a hundredfold, and giving fragments that differ only in H their own sizes, in place of one, moved some onsets by over 200 K, in several functionals alike. Growth counts as the film's where it's near its composition, the precursor doesn't go on depositing with its residues, and no one foreign solid stays favoured, with over one atom a nm² of its foreign elements on the face, through all the doses (in unlimited growth, the precursor's) of the last cycle, or of most of the last ones where they swing. One usually is after some dose, so a real film may be impure. Growth doesn't count as self-limited where a longer dose of the precursor, or of a co-reactant with Al or Zn, was found to raise the deposit steeply, to several layers. All four functionals put every checked deposition from a halide, a carbonyl or RuO4 too far uphill, by about half of its enthalpy's mean size, so a lack of growth, or etching, may be false even where they agree. This model missed our pass mark against published processes (70% of each outcome right, and temperatures within 50 K, better than guessing their median and 75% in order). So did an earlier version, whose cases guided its changes. It ran at its own doses, on flat faces, and is fitted to no case, but wasn't built blind to any. Growth counted, self-limited or not, at any temperature that the paper tried, unless one foreign solid stayed favoured. The figures are rev-vdW-DF2's. Its new cases are too few for a pass. Of 6 processes that grew the metal, it grew it in 3, but all of those are just old cases with one more dose. In 6 that grew an oxide or a nitride, it grew no metal, but nothing else either. For 7 precursors, its temperatures of decomposition were a mean 219 K from the published ones (42% of the absolute temperature; +162 K with its sign), or 120 K (23%; +40 K) if their carbon can become graphite, against 85 K for guessing their median. Many of the published ones are only upper bounds, and one is disputed. On the old cases, which are no test of the changes, it grew the metal in 19 of the 24 that did (RPBE in 4, and rev-vdW-DF2 in 2 if every adsorbate crowds every other), and wrongly in 3 of the 11 that didn't. It was off by 78 K (16%; +58 K) in 18 lowest reported temperatures of growth, against 47 K for guessing, and by 267 K (50%; +255 K) in 8 of decomposition, or 126 K (24%; +37 K) with graphite, against 86 K. Temperatures outside 50 to 650 °C count as those ends, and without graphite 9 of the 15 precursors didn't decompose below 650 °C. Most of the processes that grew the metal burn the ligands of Ru, Rh or Ir, and none confirms the model's growth from a chloride, or of a silicide or an aluminide. The model also missed our pass mark on published processes for Co, Cu, Ni, Pt, W and four nitrides, with no silicide or aluminide among them. They were listed beforehand, but the model was then changed after runs on closely related cycles, and a few weren't calculated. In rev-vdW-DF2 it grew the metal in 13 of 15 that did (7 if every adsorbate crowds every other, and 4 in RPBE), though two of those were only a Cu precursor's own decomposition. The count stayed at 13 until more of nitrogen's steps were added, which made it 14, but that came after these results had been seen, so the gain is no test. It grew the metal in just 2 of 12 more that had been set aside as poorer tests. It grew a conducting nitride in 2 of 10 that did, and only from 450 °C. Of 28 that gave an oxide, another nitride or nothing, it wrongly grew the conductor in 11 (4 with that crowding), and nothing in 14. With O₂ or O₃ as the only co-reactant, all 12 processes of Co, Cu, Ni and W really gave oxides, but it gave the metal in 7. It was off by a mean 122 K (23% of the absolute temperature; +89 K with its sign) in 11 lowest reported temperatures of growth, most of all on the nitrides, against 79 K for guessing their median. In 11 temperatures of decomposition, many only bounds and none on Cu or Ni, it was off by 264 K (51%; +264 K), or 135 K (26%; +84 K) with graphite, against 66 K. Those figures count as 650 °C the 2 that didn't grow below that, and the 7 that didn't decompose (1 with graphite)."], "members": [{"member": "Ru(Me-amd)2(CO)2", "note": "No temperature can be given in rev-vdW-DF2, r²SCAN+rVV10, optB88-vdW and RPBE. As the precursor lands, a ligand already lets go of much of its hold on the metal, so its binding includes that, and its first barriers aren't those of the whole molecule. Whether a search finds such a form is partly chance, and can make similar precursors' binding differ by over 2 eV. The precursor's carbon has no sink in the model's main runs, so any that stays shuts the face, and limits the growth by assumption. A lack of deposition by the precursor alone, or a window's upper end, is therefore no sign that it's stable. In the other limit, if its carbon can also become graphite with no barrier, which may be too easy, the precursor alone first goes on depositing at 175 °C in rev-vdW-DF2. Only bare C atoms and chains become graphite, so any other fragments can jam the face, and delay that by over 100 K. In r²SCAN+rVV10 the equations couldn't be integrated at some temperatures up to 400 °C, which count as giving no growth."}, {"member": "Ru(acac)2(CO)2", "note": "No temperature can be given in rev-vdW-DF2, r²SCAN+rVV10, optB88-vdW and RPBE. The precursor's carbon has no sink in the model's main runs, so any that stays shuts the face, and limits the growth by assumption. A lack of deposition by the precursor alone, or a window's upper end, is therefore no sign that it's stable. In the other limit, if its carbon can also become graphite with no barrier, which may be too easy, the precursor alone first goes on depositing at 175 °C in rev-vdW-DF2. Only bare C atoms and chains become graphite, so any other fragments can jam the face, and delay that by over 100 K. In r²SCAN+rVV10 the equations couldn't be integrated at some temperatures up to 400 °C, which count as giving no growth."}, {"member": "Ru(acac)3", "note": "No temperature can be given in rev-vdW-DF2, r²SCAN+rVV10, optB88-vdW and RPBE. The precursor's carbon has no sink in the model's main runs, so any that stays shuts the face, and limits the growth by assumption. A lack of deposition by the precursor alone, or a window's upper end, is therefore no sign that it's stable. In the other limit, if its carbon can also become graphite with no barrier, which may be too easy, the precursor alone first goes on depositing at 175 °C in rev-vdW-DF2. Only bare C atoms and chains become graphite, so any other fragments can jam the face, and delay that by over 100 K. In r²SCAN+rVV10 the equations couldn't be integrated at some temperatures up to 400 °C, which count as giving no growth."}, {"member": "Ru(hfac)2(CO)2", "note": "No temperature can be given in rev-vdW-DF2, r²SCAN+rVV10, optB88-vdW and RPBE. The precursor's carbon has no sink in the model's main runs, so any that stays shuts the face, and limits the growth by assumption. A lack of deposition by the precursor alone, or a window's upper end, is therefore no sign that it's stable. In the other limit, if its carbon can also become graphite with no barrier, which may be too easy, the precursor alone still stops up to 650 °C in rev-vdW-DF2. Other residues, or fragments that don't reach bare C, can still shut the face, so that is no sign of stability either. In r²SCAN+rVV10 the equations couldn't be integrated at some temperatures up to 400 °C, which count as giving no growth."}, {"member": "RuCl4", "note": "In r²SCAN+rVV10 the equations couldn't be integrated at some temperatures up to 400 °C, which count as giving no growth. RuCl3 (which is assumed to be as volatile as RuI3) leaves as fast as its vapour pressure in the model allows at 400 to 575 °C in rev-vdW-DF2; 350 to 600 °C in r²SCAN+rVV10; 425 to 625 °C in optB88-vdW. That rate is an upper bound, and the pressure can be several powers of ten off, so any etching, onset or end of growth there is unsure. Each functional takes free RuCl4 at its own lowest spin, with 0 unpaired electrons in rev-vdW-DF2, but 4 in r²SCAN+rVV10. On the face they all began from rev-vdW-DF2's spin, so one that favours another may bind it too weakly, by up to several tenths of an eV.", "rev-vdW-DF2": 498.0, "r²SCAN+rVV10": 598.0, "optB88-vdW": 498.0, "RPBE": 698.0}, {"member": "RuF5", "note": "None up to 923 K in rev-vdW-DF2, r²SCAN+rVV10, optB88-vdW and RPBE. In r²SCAN+rVV10 the equations couldn't be integrated at some temperatures up to 400 °C, which count as giving no growth. RuF4 (which is assumed to be as volatile as RhF4) leaves as fast as its vapour pressure in the model allows at 150 °C in optB88-vdW. That rate is an upper bound, and the pressure can be several powers of ten off, so any etching, onset or end of growth there is unsure."}, {"member": "RuOF4", "note": "None up to 923 K in rev-vdW-DF2, r²SCAN+rVV10, optB88-vdW and RPBE. In r²SCAN+rVV10 the equations couldn't be integrated at some temperatures up to 400 °C, which count as giving no growth. RuF4 (which is assumed to be as volatile as RhF4) leaves as fast as its vapour pressure in the model allows at 100 °C in rev-vdW-DF2; 175 °C in r²SCAN+rVV10. That rate is an upper bound, and the pressure can be several powers of ten off, so any etching, onset or end of growth there is unsure."}, {"member": "[RuCl2(CO)3]2", "note": "The precursor's carbon has no sink in the model's main runs, so any that stays shuts the face, and limits the growth by assumption. A lack of deposition by the precursor alone, or a window's upper end, is therefore no sign that it's stable. In the other limit, if its carbon can also become graphite with no barrier, which may be too easy, the precursor alone first goes on depositing at 300 °C in rev-vdW-DF2. Only bare C atoms and chains become graphite, so any other fragments can jam the face, and delay that by over 100 K. In r²SCAN+rVV10 the equations couldn't be integrated at some temperatures up to 400 °C, which count as giving no growth. RuCl3 (which is assumed to be as volatile as RuI3) leaves as fast as its vapour pressure in the model allows at 425 to 475 °C in rev-vdW-DF2; 375 to 550 °C in r²SCAN+rVV10; 425 to 525 °C in optB88-vdW. That rate is an upper bound, and the pressure can be several powers of ten off, so any etching, onset or end of growth there is unsure.", "rev-vdW-DF2": 573.0, "r²SCAN+rVV10": 623.0, "optB88-vdW": 598.0, "RPBE": 623.0}], "agreement": {"margin": 25.0, "all methods but RPBE": {"on_each_member's_sign": {"agree": 2, "disagree": 0}, "on_each_pair's_order": {"agree": 0, "disagree": 0, "too_close_to_tell": 1}}, "all methods": {"on_each_member's_sign": {"agree": 2, "disagree": 0}, "on_each_pair's_order": {"agree": 0, "disagree": 1}}, "r²SCAN+rVV10 against rev-vdW-DF2": {"on_each_member's_sign": {"agree": 2, "disagree": 0}, "on_each_pair's_order": {"agree": 0, "disagree": 0, "too_close_to_tell": 1}, "mean_difference": 75.0, "mean_absolute_difference_as_percent_of_the_mean_size": 14.0, "mean_absolute_difference_in_changes_between_members_as_percent_of_their_mean_size": 66.7}, "optB88-vdW against rev-vdW-DF2": {"on_each_member's_sign": {"agree": 2, "disagree": 0}, "on_each_pair's_order": {"agree": 1, "disagree": 0}, "mean_difference": 12.5, "mean_absolute_difference_as_percent_of_the_mean_size": 2.3, "mean_absolute_difference_in_changes_between_members_as_percent_of_their_mean_size": 33.3}, "RPBE against rev-vdW-DF2": {"on_each_member's_sign": {"agree": 2, "disagree": 0}, "on_each_pair's_order": {"agree": 0, "disagree": 1}, "mean_difference": 125.0, "mean_absolute_difference_as_percent_of_the_mean_size": 23.3, "mean_absolute_difference_in_changes_between_members_as_percent_of_their_mean_size": 200.0}}}, {"quantity": "the lowest temperature at which one dose of the precursor by itself leaves a C atom a nm² in broken ligands, in K", "methods_and_checks": ["Our own mean-field simulations of thermal ALD on one face of the film, every 25 °C from 50 to 650 °C, with rate constants from plane-wave DFT: rev-vdW-DF2's structures and vibrations, and each functional's single points. Doses are 10 Pa of the precursor for 2 s and 100 Pa of each co-reactant for 10 s. optB88-vdW is close kin to rev-vdW-DF2, and RPBE has no dispersion, which can give a molecule a false barrier to landing. The model has only the film's own surface and buries free carbon only where a quantity says so, so it can miss the decomposition that ends a real window. It assumes that by-products never return, so that an uphill cycle can run, that a dose of Si or B limits itself, and that just one layer of a compound film can react in a cycle, and mixes freely. It also assumes that H and a co-reactant's own species don't crowd the precursor's, though in DFT's layers they do. Many windows rest on that, so a note gives rev-vdW-DF2's value with shared crowding where it differs. Each cycle has its own list of steps, whose choice can change a carbon-bearing precursor's growth hundreds of times, and decide whether there is any. A full layer can jam, since a step's products need their whole size in it, which can give a false lack of growth. Growth can be very sensitive to those sizes: making one residue 7% smaller cut one cycle's a hundredfold, and giving fragments that differ only in H their own sizes, in place of one, moved some onsets by over 200 K, in several functionals alike. Growth counts as the film's where it's near its composition, the precursor doesn't go on depositing with its residues, and no one foreign solid stays favoured, with over one atom a nm² of its foreign elements on the face, through all the doses (in unlimited growth, the precursor's) of the last cycle, or of most of the last ones where they swing. One usually is after some dose, so a real film may be impure. Growth doesn't count as self-limited where a longer dose of the precursor, or of a co-reactant with Al or Zn, was found to raise the deposit steeply, to several layers. All four functionals put every checked deposition from a halide, a carbonyl or RuO4 too far uphill, by about half of its enthalpy's mean size, so a lack of growth, or etching, may be false even where they agree. This model missed our pass mark against published processes (70% of each outcome right, and temperatures within 50 K, better than guessing their median and 75% in order). So did an earlier version, whose cases guided its changes. It ran at its own doses, on flat faces, and is fitted to no case, but wasn't built blind to any. Growth counted, self-limited or not, at any temperature that the paper tried, unless one foreign solid stayed favoured. The figures are rev-vdW-DF2's. Its new cases are too few for a pass. Of 6 processes that grew the metal, it grew it in 3, but all of those are just old cases with one more dose. In 6 that grew an oxide or a nitride, it grew no metal, but nothing else either. For 7 precursors, its temperatures of decomposition were a mean 219 K from the published ones (42% of the absolute temperature; +162 K with its sign), or 120 K (23%; +40 K) if their carbon can become graphite, against 85 K for guessing their median. Many of the published ones are only upper bounds, and one is disputed. On the old cases, which are no test of the changes, it grew the metal in 19 of the 24 that did (RPBE in 4, and rev-vdW-DF2 in 2 if every adsorbate crowds every other), and wrongly in 3 of the 11 that didn't. It was off by 78 K (16%; +58 K) in 18 lowest reported temperatures of growth, against 47 K for guessing, and by 267 K (50%; +255 K) in 8 of decomposition, or 126 K (24%; +37 K) with graphite, against 86 K. Temperatures outside 50 to 650 °C count as those ends, and without graphite 9 of the 15 precursors didn't decompose below 650 °C. Most of the processes that grew the metal burn the ligands of Ru, Rh or Ir, and none confirms the model's growth from a chloride, or of a silicide or an aluminide. The model also missed our pass mark on published processes for Co, Cu, Ni, Pt, W and four nitrides, with no silicide or aluminide among them. They were listed beforehand, but the model was then changed after runs on closely related cycles, and a few weren't calculated. In rev-vdW-DF2 it grew the metal in 13 of 15 that did (7 if every adsorbate crowds every other, and 4 in RPBE), though two of those were only a Cu precursor's own decomposition. The count stayed at 13 until more of nitrogen's steps were added, which made it 14, but that came after these results had been seen, so the gain is no test. It grew the metal in just 2 of 12 more that had been set aside as poorer tests. It grew a conducting nitride in 2 of 10 that did, and only from 450 °C. Of 28 that gave an oxide, another nitride or nothing, it wrongly grew the conductor in 11 (4 with that crowding), and nothing in 14. With O₂ or O₃ as the only co-reactant, all 12 processes of Co, Cu, Ni and W really gave oxides, but it gave the metal in 7. It was off by a mean 122 K (23% of the absolute temperature; +89 K with its sign) in 11 lowest reported temperatures of growth, most of all on the nitrides, against 79 K for guessing their median. In 11 temperatures of decomposition, many only bounds and none on Cu or Ni, it was off by 264 K (51%; +264 K), or 135 K (26%; +84 K) with graphite, against 66 K. Those figures count as 650 °C the 2 that didn't grow below that, and the 7 that didn't decompose (1 with graphite)."], "members": [{"member": "Ru(Me-amd)2(CO)2", "note": "Perhaps lower in rev-vdW-DF2, r²SCAN+rVV10, optB88-vdW and RPBE. As the precursor lands, a ligand already lets go of much of its hold on the metal, so its binding includes that, and its first barriers aren't those of the whole molecule. Whether a search finds such a form is partly chance, and can make similar precursors' binding differ by over 2 eV. The precursor's carbon has no sink in the model's main runs, so any that stays shuts the face, and limits the growth by assumption. A lack of deposition by the precursor alone, or a window's upper end, is therefore no sign that it's stable. In the other limit, if its carbon can also become graphite with no barrier, which may be too easy, the precursor alone first goes on depositing at 175 °C in rev-vdW-DF2. Only bare C atoms and chains become graphite, so any other fragments can jam the face, and delay that by over 100 K. In r²SCAN+rVV10 the equations couldn't be integrated at some temperatures up to 400 °C, which count as giving no growth.", "rev-vdW-DF2": 323.0, "r²SCAN+rVV10": 323.0, "optB88-vdW": 323.0, "RPBE": 323.0}, {"member": "Ru(acac)2(CO)2", "note": "None up to 923 K in RPBE. Perhaps lower in rev-vdW-DF2, r²SCAN+rVV10 and optB88-vdW. The precursor's carbon has no sink in the model's main runs, so any that stays shuts the face, and limits the growth by assumption. A lack of deposition by the precursor alone, or a window's upper end, is therefore no sign that it's stable. In the other limit, if its carbon can also become graphite with no barrier, which may be too easy, the precursor alone first goes on depositing at 175 °C in rev-vdW-DF2. Only bare C atoms and chains become graphite, so any other fragments can jam the face, and delay that by over 100 K. In r²SCAN+rVV10 the equations couldn't be integrated at some temperatures up to 400 °C, which count as giving no growth.", "rev-vdW-DF2": 323.0, "r²SCAN+rVV10": 323.0, "optB88-vdW": 323.0}, {"member": "Ru(acac)3", "note": "None up to 923 K in RPBE. Perhaps lower in rev-vdW-DF2, r²SCAN+rVV10 and optB88-vdW. The precursor's carbon has no sink in the model's main runs, so any that stays shuts the face, and limits the growth by assumption. A lack of deposition by the precursor alone, or a window's upper end, is therefore no sign that it's stable. In the other limit, if its carbon can also become graphite with no barrier, which may be too easy, the precursor alone first goes on depositing at 175 °C in rev-vdW-DF2. Only bare C atoms and chains become graphite, so any other fragments can jam the face, and delay that by over 100 K. In r²SCAN+rVV10 the equations couldn't be integrated at some temperatures up to 400 °C, which count as giving no growth.", "rev-vdW-DF2": 323.0, "r²SCAN+rVV10": 323.0, "optB88-vdW": 323.0}, {"member": "Ru(hfac)2(CO)2", "note": "None up to 923 K in RPBE. Perhaps lower in optB88-vdW. The precursor's carbon has no sink in the model's main runs, so any that stays shuts the face, and limits the growth by assumption. A lack of deposition by the precursor alone, or a window's upper end, is therefore no sign that it's stable. In the other limit, if its carbon can also become graphite with no barrier, which may be too easy, the precursor alone still stops up to 650 °C in rev-vdW-DF2. Other residues, or fragments that don't reach bare C, can still shut the face, so that is no sign of stability either. In r²SCAN+rVV10 the equations couldn't be integrated at some temperatures up to 400 °C, which count as giving no growth.", "r²SCAN+rVV10": 373.0, "optB88-vdW": 323.0}, {"member": "[RuCl2(CO)3]2", "note": "None up to 923 K in rev-vdW-DF2, r²SCAN+rVV10, optB88-vdW and RPBE. The precursor's carbon has no sink in the model's main runs, so any that stays shuts the face, and limits the growth by assumption. A lack of deposition by the precursor alone, or a window's upper end, is therefore no sign that it's stable. In the other limit, if its carbon can also become graphite with no barrier, which may be too easy, the precursor alone first goes on depositing at 300 °C in rev-vdW-DF2. Only bare C atoms and chains become graphite, so any other fragments can jam the face, and delay that by over 100 K. In r²SCAN+rVV10 the equations couldn't be integrated at some temperatures up to 400 °C, which count as giving no growth. RuCl3 (which is assumed to be as volatile as RuI3) leaves as fast as its vapour pressure in the model allows at 425 to 475 °C in rev-vdW-DF2; 375 to 550 °C in r²SCAN+rVV10; 425 to 525 °C in optB88-vdW. That rate is an upper bound, and the pressure can be several powers of ten off, so any etching, onset or end of growth there is unsure."}]}, {"quantity": "the lowest temperature at which the precursor by itself goes on depositing if its carbon can also become graphite with no barrier, in K", "methods_and_checks": ["Our own mean-field simulations of thermal ALD on one face of the film, every 25 °C from 50 to 650 °C, with rate constants from plane-wave DFT: rev-vdW-DF2's structures and vibrations, and each functional's single points. Doses are 10 Pa of the precursor for 2 s and 100 Pa of each co-reactant for 10 s. optB88-vdW is close kin to rev-vdW-DF2, and RPBE has no dispersion, which can give a molecule a false barrier to landing. The model has only the film's own surface and buries free carbon only where a quantity says so, so it can miss the decomposition that ends a real window. It assumes that by-products never return, so that an uphill cycle can run, that a dose of Si or B limits itself, and that just one layer of a compound film can react in a cycle, and mixes freely. It also assumes that H and a co-reactant's own species don't crowd the precursor's, though in DFT's layers they do. Many windows rest on that, so a note gives rev-vdW-DF2's value with shared crowding where it differs. Each cycle has its own list of steps, whose choice can change a carbon-bearing precursor's growth hundreds of times, and decide whether there is any. A full layer can jam, since a step's products need their whole size in it, which can give a false lack of growth. Growth can be very sensitive to those sizes: making one residue 7% smaller cut one cycle's a hundredfold, and giving fragments that differ only in H their own sizes, in place of one, moved some onsets by over 200 K, in several functionals alike. Growth counts as the film's where it's near its composition, the precursor doesn't go on depositing with its residues, and no one foreign solid stays favoured, with over one atom a nm² of its foreign elements on the face, through all the doses (in unlimited growth, the precursor's) of the last cycle, or of most of the last ones where they swing. One usually is after some dose, so a real film may be impure. Growth doesn't count as self-limited where a longer dose of the precursor, or of a co-reactant with Al or Zn, was found to raise the deposit steeply, to several layers. All four functionals put every checked deposition from a halide, a carbonyl or RuO4 too far uphill, by about half of its enthalpy's mean size, so a lack of growth, or etching, may be false even where they agree. This model missed our pass mark against published processes (70% of each outcome right, and temperatures within 50 K, better than guessing their median and 75% in order). So did an earlier version, whose cases guided its changes. It ran at its own doses, on flat faces, and is fitted to no case, but wasn't built blind to any. Growth counted, self-limited or not, at any temperature that the paper tried, unless one foreign solid stayed favoured. The figures are rev-vdW-DF2's. Its new cases are too few for a pass. Of 6 processes that grew the metal, it grew it in 3, but all of those are just old cases with one more dose. In 6 that grew an oxide or a nitride, it grew no metal, but nothing else either. For 7 precursors, its temperatures of decomposition were a mean 219 K from the published ones (42% of the absolute temperature; +162 K with its sign), or 120 K (23%; +40 K) if their carbon can become graphite, against 85 K for guessing their median. Many of the published ones are only upper bounds, and one is disputed. On the old cases, which are no test of the changes, it grew the metal in 19 of the 24 that did (RPBE in 4, and rev-vdW-DF2 in 2 if every adsorbate crowds every other), and wrongly in 3 of the 11 that didn't. It was off by 78 K (16%; +58 K) in 18 lowest reported temperatures of growth, against 47 K for guessing, and by 267 K (50%; +255 K) in 8 of decomposition, or 126 K (24%; +37 K) with graphite, against 86 K. Temperatures outside 50 to 650 °C count as those ends, and without graphite 9 of the 15 precursors didn't decompose below 650 °C. Most of the processes that grew the metal burn the ligands of Ru, Rh or Ir, and none confirms the model's growth from a chloride, or of a silicide or an aluminide. The model also missed our pass mark on published processes for Co, Cu, Ni, Pt, W and four nitrides, with no silicide or aluminide among them. They were listed beforehand, but the model was then changed after runs on closely related cycles, and a few weren't calculated. In rev-vdW-DF2 it grew the metal in 13 of 15 that did (7 if every adsorbate crowds every other, and 4 in RPBE), though two of those were only a Cu precursor's own decomposition. The count stayed at 13 until more of nitrogen's steps were added, which made it 14, but that came after these results had been seen, so the gain is no test. It grew the metal in just 2 of 12 more that had been set aside as poorer tests. It grew a conducting nitride in 2 of 10 that did, and only from 450 °C. Of 28 that gave an oxide, another nitride or nothing, it wrongly grew the conductor in 11 (4 with that crowding), and nothing in 14. With O₂ or O₃ as the only co-reactant, all 12 processes of Co, Cu, Ni and W really gave oxides, but it gave the metal in 7. It was off by a mean 122 K (23% of the absolute temperature; +89 K with its sign) in 11 lowest reported temperatures of growth, most of all on the nitrides, against 79 K for guessing their median. In 11 temperatures of decomposition, many only bounds and none on Cu or Ni, it was off by 264 K (51%; +264 K), or 135 K (26%; +84 K) with graphite, against 66 K. Those figures count as 650 °C the 2 that didn't grow below that, and the 7 that didn't decompose (1 with graphite)."], "members": [{"member": "Ru(Me-amd)2(CO)2", "note": "No temperature can be given in RPBE. As the precursor lands, a ligand already lets go of much of its hold on the metal, so its binding includes that, and its first barriers aren't those of the whole molecule. Whether a search finds such a form is partly chance, and can make similar precursors' binding differ by over 2 eV. The precursor's carbon has no sink in the model's main runs, so any that stays shuts the face, and limits the growth by assumption. A lack of deposition by the precursor alone, or a window's upper end, is therefore no sign that it's stable. In the other limit, if its carbon can also become graphite with no barrier, which may be too easy, the precursor alone first goes on depositing at 175 °C in rev-vdW-DF2. Only bare C atoms and chains become graphite, so any other fragments can jam the face, and delay that by over 100 K. In r²SCAN+rVV10 the equations couldn't be integrated at some temperatures up to 400 °C, which count as giving no growth.", "rev-vdW-DF2": 448.0, "r²SCAN+rVV10": 473.0, "optB88-vdW": 448.0}, {"member": "Ru(acac)2(CO)2", "note": "No temperature can be given in RPBE. The precursor's carbon has no sink in the model's main runs, so any that stays shuts the face, and limits the growth by assumption. A lack of deposition by the precursor alone, or a window's upper end, is therefore no sign that it's stable. In the other limit, if its carbon can also become graphite with no barrier, which may be too easy, the precursor alone first goes on depositing at 175 °C in rev-vdW-DF2. Only bare C atoms and chains become graphite, so any other fragments can jam the face, and delay that by over 100 K. In r²SCAN+rVV10 the equations couldn't be integrated at some temperatures up to 400 °C, which count as giving no growth.", "rev-vdW-DF2": 448.0, "r²SCAN+rVV10": 473.0, "optB88-vdW": 423.0}, {"member": "Ru(acac)3", "note": "No temperature can be given in RPBE. The precursor's carbon has no sink in the model's main runs, so any that stays shuts the face, and limits the growth by assumption. A lack of deposition by the precursor alone, or a window's upper end, is therefore no sign that it's stable. In the other limit, if its carbon can also become graphite with no barrier, which may be too easy, the precursor alone first goes on depositing at 175 °C in rev-vdW-DF2. Only bare C atoms and chains become graphite, so any other fragments can jam the face, and delay that by over 100 K. In r²SCAN+rVV10 the equations couldn't be integrated at some temperatures up to 400 °C, which count as giving no growth.", "rev-vdW-DF2": 448.0, "r²SCAN+rVV10": 498.0, "optB88-vdW": 448.0}, {"member": "Ru(hfac)2(CO)2", "note": "No temperature can be given in rev-vdW-DF2, r²SCAN+rVV10, optB88-vdW and RPBE. The precursor's carbon has no sink in the model's main runs, so any that stays shuts the face, and limits the growth by assumption. A lack of deposition by the precursor alone, or a window's upper end, is therefore no sign that it's stable. In the other limit, if its carbon can also become graphite with no barrier, which may be too easy, the precursor alone still stops up to 650 °C in rev-vdW-DF2. Other residues, or fragments that don't reach bare C, can still shut the face, so that is no sign of stability either. In r²SCAN+rVV10 the equations couldn't be integrated at some temperatures up to 400 °C, which count as giving no growth."}, {"member": "[RuCl2(CO)3]2", "note": "The precursor's carbon has no sink in the model's main runs, so any that stays shuts the face, and limits the growth by assumption. A lack of deposition by the precursor alone, or a window's upper end, is therefore no sign that it's stable. In the other limit, if its carbon can also become graphite with no barrier, which may be too easy, the precursor alone first goes on depositing at 300 °C in rev-vdW-DF2. Only bare C atoms and chains become graphite, so any other fragments can jam the face, and delay that by over 100 K. In r²SCAN+rVV10 the equations couldn't be integrated at some temperatures up to 400 °C, which count as giving no growth. RuCl3 (which is assumed to be as volatile as RuI3) leaves as fast as its vapour pressure in the model allows at 425 to 475 °C in rev-vdW-DF2; 375 to 550 °C in r²SCAN+rVV10; 425 to 525 °C in optB88-vdW. That rate is an upper bound, and the pressure can be several powers of ten off, so any etching, onset or end of growth there is unsure.", "rev-vdW-DF2": 573.0, "r²SCAN+rVV10": 623.0, "optB88-vdW": 598.0, "RPBE": 623.0}], "agreement": {"margin": 25.0, "all methods but RPBE": {"on_each_member's_sign": {"agree": 4, "disagree": 0}, "on_each_pair's_order": {"agree": 3, "disagree": 0, "too_close_to_tell": 3}}, "all methods": {"on_each_member's_sign": {"agree": 4, "disagree": 0}, "on_each_pair's_order": {"agree": 3, "disagree": 0, "too_close_to_tell": 3}}, "r²SCAN+rVV10 against rev-vdW-DF2": {"on_each_member's_sign": {"agree": 4, "disagree": 0}, "on_each_pair's_order": {"agree": 3, "disagree": 0, "too_close_to_tell": 3}, "mean_difference": 37.5, "mean_absolute_difference_as_percent_of_the_mean_size": 7.8, "mean_absolute_difference_in_changes_between_members_as_percent_of_their_mean_size": 26.7}, "optB88-vdW against rev-vdW-DF2": {"on_each_member's_sign": {"agree": 4, "disagree": 0}, "on_each_pair's_order": {"agree": 3, "disagree": 0, "too_close_to_tell": 3}, "mean_difference": 0.0, "mean_absolute_difference_as_percent_of_the_mean_size": 2.6, "mean_absolute_difference_in_changes_between_members_as_percent_of_their_mean_size": 40.0}}}, {"quantity": "the width of the film's window of self-limited growth up to 400 °C, in K (25 for each temperature in it)", "methods_and_checks": ["Our own mean-field simulations of thermal ALD on one face of the film, every 25 °C from 50 to 650 °C, with rate constants from plane-wave DFT: rev-vdW-DF2's structures and vibrations, and each functional's single points. Doses are 10 Pa of the precursor for 2 s and 100 Pa of each co-reactant for 10 s. optB88-vdW is close kin to rev-vdW-DF2, and RPBE has no dispersion, which can give a molecule a false barrier to landing. The model has only the film's own surface and buries free carbon only where a quantity says so, so it can miss the decomposition that ends a real window. It assumes that by-products never return, so that an uphill cycle can run, that a dose of Si or B limits itself, and that just one layer of a compound film can react in a cycle, and mixes freely. It also assumes that H and a co-reactant's own species don't crowd the precursor's, though in DFT's layers they do. Many windows rest on that, so a note gives rev-vdW-DF2's value with shared crowding where it differs. Each cycle has its own list of steps, whose choice can change a carbon-bearing precursor's growth hundreds of times, and decide whether there is any. A full layer can jam, since a step's products need their whole size in it, which can give a false lack of growth. Growth can be very sensitive to those sizes: making one residue 7% smaller cut one cycle's a hundredfold, and giving fragments that differ only in H their own sizes, in place of one, moved some onsets by over 200 K, in several functionals alike. Growth counts as the film's where it's near its composition, the precursor doesn't go on depositing with its residues, and no one foreign solid stays favoured, with over one atom a nm² of its foreign elements on the face, through all the doses (in unlimited growth, the precursor's) of the last cycle, or of most of the last ones where they swing. One usually is after some dose, so a real film may be impure. Growth doesn't count as self-limited where a longer dose of the precursor, or of a co-reactant with Al or Zn, was found to raise the deposit steeply, to several layers. All four functionals put every checked deposition from a halide, a carbonyl or RuO4 too far uphill, by about half of its enthalpy's mean size, so a lack of growth, or etching, may be false even where they agree. This model missed our pass mark against published processes (70% of each outcome right, and temperatures within 50 K, better than guessing their median and 75% in order). So did an earlier version, whose cases guided its changes. It ran at its own doses, on flat faces, and is fitted to no case, but wasn't built blind to any. Growth counted, self-limited or not, at any temperature that the paper tried, unless one foreign solid stayed favoured. The figures are rev-vdW-DF2's. Its new cases are too few for a pass. Of 6 processes that grew the metal, it grew it in 3, but all of those are just old cases with one more dose. In 6 that grew an oxide or a nitride, it grew no metal, but nothing else either. For 7 precursors, its temperatures of decomposition were a mean 219 K from the published ones (42% of the absolute temperature; +162 K with its sign), or 120 K (23%; +40 K) if their carbon can become graphite, against 85 K for guessing their median. Many of the published ones are only upper bounds, and one is disputed. On the old cases, which are no test of the changes, it grew the metal in 19 of the 24 that did (RPBE in 4, and rev-vdW-DF2 in 2 if every adsorbate crowds every other), and wrongly in 3 of the 11 that didn't. It was off by 78 K (16%; +58 K) in 18 lowest reported temperatures of growth, against 47 K for guessing, and by 267 K (50%; +255 K) in 8 of decomposition, or 126 K (24%; +37 K) with graphite, against 86 K. Temperatures outside 50 to 650 °C count as those ends, and without graphite 9 of the 15 precursors didn't decompose below 650 °C. Most of the processes that grew the metal burn the ligands of Ru, Rh or Ir, and none confirms the model's growth from a chloride, or of a silicide or an aluminide. The model also missed our pass mark on published processes for Co, Cu, Ni, Pt, W and four nitrides, with no silicide or aluminide among them. They were listed beforehand, but the model was then changed after runs on closely related cycles, and a few weren't calculated. In rev-vdW-DF2 it grew the metal in 13 of 15 that did (7 if every adsorbate crowds every other, and 4 in RPBE), though two of those were only a Cu precursor's own decomposition. The count stayed at 13 until more of nitrogen's steps were added, which made it 14, but that came after these results had been seen, so the gain is no test. It grew the metal in just 2 of 12 more that had been set aside as poorer tests. It grew a conducting nitride in 2 of 10 that did, and only from 450 °C. Of 28 that gave an oxide, another nitride or nothing, it wrongly grew the conductor in 11 (4 with that crowding), and nothing in 14. With O₂ or O₃ as the only co-reactant, all 12 processes of Co, Cu, Ni and W really gave oxides, but it gave the metal in 7. It was off by a mean 122 K (23% of the absolute temperature; +89 K with its sign) in 11 lowest reported temperatures of growth, most of all on the nitrides, against 79 K for guessing their median. In 11 temperatures of decomposition, many only bounds and none on Cu or Ni, it was off by 264 K (51%; +264 K), or 135 K (26%; +84 K) with graphite, against 66 K. Those figures count as 650 °C the 2 that didn't grow below that, and the 7 that didn't decompose (1 with graphite)."], "members": [{"member": "Ru(Me-amd)2(CO)2", "note": "As the precursor lands, a ligand already lets go of much of its hold on the metal, so its binding includes that, and its first barriers aren't those of the whole molecule. Whether a search finds such a form is partly chance, and can make similar precursors' binding differ by over 2 eV. The precursor's carbon has no sink in the model's main runs, so any that stays shuts the face, and limits the growth by assumption. A lack of deposition by the precursor alone, or a window's upper end, is therefore no sign that it's stable. In the other limit, if its carbon can also become graphite with no barrier, which may be too easy, the precursor alone first goes on depositing at 175 °C in rev-vdW-DF2. Only bare C atoms and chains become graphite, so any other fragments can jam the face, and delay that by over 100 K. In r²SCAN+rVV10 the equations couldn't be integrated at some temperatures up to 400 °C, which count as giving no growth. Zn leaves as fast as its vapour pressure in the model allows at 50 °C in rev-vdW-DF2; 200 to 275 and 325 to 650 °C in r²SCAN+rVV10; 50 °C in optB88-vdW. That rate is an upper bound, and the pressure can be several powers of ten off, so any etching, onset or end of growth there is unsure.", "rev-vdW-DF2": 0.0, "r²SCAN+rVV10": 0.0, "optB88-vdW": 0.0, "RPBE": 0.0}, {"member": "Ru(acac)2(CO)2", "note": "The precursor's carbon has no sink in the model's main runs, so any that stays shuts the face, and limits the growth by assumption. A lack of deposition by the precursor alone, or a window's upper end, is therefore no sign that it's stable. In the other limit, if its carbon can also become graphite with no barrier, which may be too easy, the precursor alone first goes on depositing at 175 °C in rev-vdW-DF2. Only bare C atoms and chains become graphite, so any other fragments can jam the face, and delay that by over 100 K. In r²SCAN+rVV10 the equations couldn't be integrated at some temperatures up to 400 °C, which count as giving no growth. Zn leaves as fast as its vapour pressure in the model allows at 50 °C in rev-vdW-DF2; 200 to 275 and 325 to 650 °C in r²SCAN+rVV10; 50 °C in optB88-vdW. That rate is an upper bound, and the pressure can be several powers of ten off, so any etching, onset or end of growth there is unsure.", "rev-vdW-DF2": 0.0, "r²SCAN+rVV10": 0.0, "optB88-vdW": 0.0, "RPBE": 0.0}, {"member": "Ru(acac)3", "note": "The precursor's carbon has no sink in the model's main runs, so any that stays shuts the face, and limits the growth by assumption. A lack of deposition by the precursor alone, or a window's upper end, is therefore no sign that it's stable. In the other limit, if its carbon can also become graphite with no barrier, which may be too easy, the precursor alone first goes on depositing at 175 °C in rev-vdW-DF2. Only bare C atoms and chains become graphite, so any other fragments can jam the face, and delay that by over 100 K. In r²SCAN+rVV10 the equations couldn't be integrated at some temperatures up to 400 °C, which count as giving no growth. Zn leaves as fast as its vapour pressure in the model allows at 50 to 100 °C in rev-vdW-DF2; 200 to 275 and 325 to 650 °C in r²SCAN+rVV10. That rate is an upper bound, and the pressure can be several powers of ten off, so any etching, onset or end of growth there is unsure.", "rev-vdW-DF2": 0.0, "r²SCAN+rVV10": 0.0, "optB88-vdW": 0.0, "RPBE": 0.0}, {"member": "Ru(hfac)2(CO)2", "note": "The precursor's carbon has no sink in the model's main runs, so any that stays shuts the face, and limits the growth by assumption. A lack of deposition by the precursor alone, or a window's upper end, is therefore no sign that it's stable. In the other limit, if its carbon can also become graphite with no barrier, which may be too easy, the precursor alone still stops up to 650 °C in rev-vdW-DF2. Other residues, or fragments that don't reach bare C, can still shut the face, so that is no sign of stability either. In r²SCAN+rVV10 the equations couldn't be integrated at some temperatures up to 400 °C, which count as giving no growth. Zn leaves as fast as its vapour pressure in the model allows at 50 and 100 °C in rev-vdW-DF2; 200 to 275 and 325 to 650 °C in r²SCAN+rVV10; 50 to 75 °C in optB88-vdW. That rate is an upper bound, and the pressure can be several powers of ten off, so any etching, onset or end of growth there is unsure.", "rev-vdW-DF2": 0.0, "r²SCAN+rVV10": 0.0, "optB88-vdW": 0.0, "RPBE": 0.0}, {"member": "RuCl4", "note": "In r²SCAN+rVV10 the equations couldn't be integrated at some temperatures up to 400 °C, which count as giving no growth. RuCl3 (which is assumed to be as volatile as RuI3) or Zn or ZnCl2 leaves as fast as its vapour pressure in the model allows at 100 and 400 to 600 °C in rev-vdW-DF2; 125, 200 to 275 and 325 to 650 °C in r²SCAN+rVV10; 75 to 175 and 425 to 650 °C in optB88-vdW. That rate is an upper bound, and the pressure can be several powers of ten off, so any etching, onset or end of growth there is unsure. Each functional takes free RuCl4 at its own lowest spin, with 0 unpaired electrons in rev-vdW-DF2, but 4 in r²SCAN+rVV10. On the face they all began from rev-vdW-DF2's spin, so one that favours another may bind it too weakly, by up to several tenths of an eV. At 125 °C in r²SCAN+rVV10, where no growth is given, Ru starts to deposit within 200 more cycles, though perhaps not as the pure film. A functional was run so long at one temperature at most, so growth may start late at others too.", "rev-vdW-DF2": 0.0, "r²SCAN+rVV10": 0.0, "optB88-vdW": 0.0, "RPBE": 0.0}, {"member": "RuF5", "note": "In r²SCAN+rVV10 the equations couldn't be integrated at some temperatures up to 400 °C, which count as giving no growth. RuF4 (which is assumed to be as volatile as RhF4) or Zn or ZnF2 leaves as fast as its vapour pressure in the model allows at 75 to 125 and 275 to 350 °C in rev-vdW-DF2; 175 to 200 and 425 to 650 °C in r²SCAN+rVV10; 75 to 100, 150 to 200 and 300 to 350 °C in optB88-vdW. That rate is an upper bound, and the pressure can be several powers of ten off, so any etching, onset or end of growth there is unsure. Growth counts as self-limited at 100 to 175 °C in optB88-vdW, but may not be saturated, since at up to 100 K less the deposit rises steeply with a longer dose. At 275 °C in rev-vdW-DF2; 275 to 325 °C in optB88-vdW the cycles don't settle, but swing, and their mean is given. Such swings need the model's uniform layer, and may not be real.", "rev-vdW-DF2": 0.0, "r²SCAN+rVV10": 0.0, "optB88-vdW": 0.0, "RPBE": 0.0}, {"member": "RuOF4", "note": "With shared crowding, 0 K. At 375 °C rev-vdW-DF2 favours solid RuO2 after RuOF4, by 0.34 eV an atom; and C after Zn(C2H5)2, by 1.06 eV an atom. The model keeps such atoms on top, for another dose to remove, so a real film may be less pure, or that solid. In r²SCAN+rVV10 the equations couldn't be integrated at some temperatures up to 400 °C, which count as giving no growth. RuF4 (which is assumed to be as volatile as RhF4) or RuOF3 (which is assumed to be as volatile as MoOF3) or Zn or ZnF2 leaves as fast as its vapour pressure in the model allows at 100 to 125 and 275 to 350 °C in rev-vdW-DF2; 175 to 200 and 325 to 650 °C in r²SCAN+rVV10; 150 to 175 and 325 to 350 °C in optB88-vdW. That rate is an upper bound, and the pressure can be several powers of ten off, so any etching, onset or end of growth there is unsure. At 375 °C in RPBE the cycles don't settle, but swing, and their mean is given. Such swings need the model's uniform layer, and may not be real. Up to 400 °C the film is etched as RuF4 (which is assumed to be as volatile as RhF4) in only some functionals (375 °C in RPBE), so that may be their error. Up to 400 °C the film is etched as RuOF3 (which is assumed to be as volatile as MoOF3) in only some functionals (400 °C in RPBE), so that may be their error.", "rev-vdW-DF2": 75.0, "r²SCAN+rVV10": 0.0, "optB88-vdW": 0.0, "RPBE": 0.0}, {"member": "[RuCl2(CO)3]2", "note": "The precursor's carbon has no sink in the model's main runs, so any that stays shuts the face, and limits the growth by assumption. A lack of deposition by the precursor alone, or a window's upper end, is therefore no sign that it's stable. In the other limit, if its carbon can also become graphite with no barrier, which may be too easy, the precursor alone first goes on depositing at 300 °C in rev-vdW-DF2. Only bare C atoms and chains become graphite, so any other fragments can jam the face, and delay that by over 100 K. In r²SCAN+rVV10 the equations couldn't be integrated at some temperatures up to 400 °C, which count as giving no growth. RuCl3 (which is assumed to be as volatile as RuI3) or Zn or ZnCl2 leaves as fast as its vapour pressure in the model allows at 50 and 425 to 475 °C in rev-vdW-DF2; 200 to 275 and 325 to 650 °C in r²SCAN+rVV10; 50 to 75, 150 to 175 and 425 to 525 °C in optB88-vdW. That rate is an upper bound, and the pressure can be several powers of ten off, so any etching, onset or end of growth there is unsure. ", "rev-vdW-DF2": 0.0, "r²SCAN+rVV10": 0.0, "optB88-vdW": 0.0, "RPBE": 0.0}], "agreement": {"margin": 25.0, "all methods but RPBE": {"on_each_member's_sign": {"agree": 0, "disagree": 0, "too_close_to_tell": 8}, "on_each_pair's_order": {"agree": 0, "disagree": 0, "too_close_to_tell": 28}}, "all methods": {"on_each_member's_sign": {"agree": 0, "disagree": 0, "too_close_to_tell": 8}, "on_each_pair's_order": {"agree": 0, "disagree": 0, "too_close_to_tell": 28}}, "r²SCAN+rVV10 against rev-vdW-DF2": {"on_each_member's_sign": {"agree": 0, "disagree": 0, "too_close_to_tell": 8}, "on_each_pair's_order": {"agree": 0, "disagree": 0, "too_close_to_tell": 28}, "mean_difference": -9.38, "mean_absolute_difference_as_percent_of_the_mean_size": null, "mean_absolute_difference_in_changes_between_members_as_percent_of_their_mean_size": null}, "optB88-vdW against rev-vdW-DF2": {"on_each_member's_sign": {"agree": 0, "disagree": 0, "too_close_to_tell": 8}, "on_each_pair's_order": {"agree": 0, "disagree": 0, "too_close_to_tell": 28}, "mean_difference": -9.38, "mean_absolute_difference_as_percent_of_the_mean_size": null, "mean_absolute_difference_in_changes_between_members_as_percent_of_their_mean_size": null}, "RPBE against rev-vdW-DF2": {"on_each_member's_sign": {"agree": 0, "disagree": 0, "too_close_to_tell": 8}, "on_each_pair's_order": {"agree": 0, "disagree": 0, "too_close_to_tell": 28}, "mean_difference": -9.38, "mean_absolute_difference_as_percent_of_the_mean_size": null, "mean_absolute_difference_in_changes_between_members_as_percent_of_their_mean_size": null}}}]}